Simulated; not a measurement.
{"series": "Adsorption of the hydrides of Si, P, S and Cl on bare monoclinic HfO₂(-111), beyond DFT", "what_changes": "the element", "about": "These values are gathered from the members' own records, and the series may have further members that aren't given here. A pair of members is compared in the methods that have both. The methods disagree on it if two put it in opposite orders, each by more than any stated margin, and it's otherwise too close to tell if one is within that margin. Signs are counted likewise. A percentage is null where the mean size is within the margin. Agreement between methods doesn't show that they're right.", "quantities": [{"quantity": "adsorption energy, in eV", "methods_and_checks": ["Plane-wave PAW DFT, with one adsorbate in a periodic slab's cell. A learned potential proposed the poses, r²SCAN+rVV10 relaxed the best, and the other functionals took its lowest structure, which they relaxed again on metals and left as it was elsewhere, so another form may be lower in them. Each value is for the lowest structure found in which the adsorbate stays whole, counted from the clean slab and the free adsorbate, and is negative for binding. A member that reacted in every start, or in effect in its lowest structure, is missing. Reactions weren't searched for and no barrier was calculated, so a member with no remark on a lower product may be only metastable too. Members can also differ in their cell, as each one's coverage shows, and unlike surfaces in their slab's thickness and in how fully they're ended. The methods beyond DFT are single points on r²SCAN+rVV10's structures. The RPA takes the whole slab and PBEsol's orbitals, and rSE adds renormalised single excitations. A CCSD(T)-corrected value is RPA+rSE's on the slab, or failing that r²SCAN+rVV10's, plus CCSD(T)'s difference from it on a capped cluster."], "members": [{"member": "SiH4", "note": "0.8 per nm²; Si bonded to the surface's O at 1.73 Å; the search also met a lower product of a reaction, at -0.92 eV in r²SCAN+rVV10; in r²SCAN+rVV10 its class is unchecked against measurements; in RPA+rSE its class is unchecked against measurements", "RPA+rSE": -0.72, "RPA": -0.53, "r²SCAN+rVV10": -0.8, "rev-vdW-DF2": -0.51, "RPBE-D3": -0.36, "HSE06-D3": -0.94, "ωB97M-V": -0.79}, {"member": "PH3", "note": "0.8 per nm²; P bonded to the surface's Hf at 2.83 Å; in r²SCAN+rVV10 its class is unchecked against measurements; in RPA+rSE its class is unchecked against measurements", "RPA+rSE": -0.81, "RPA": -0.68, "r²SCAN+rVV10": -0.77, "rev-vdW-DF2": -0.68, "RPBE-D3": -0.65, "HSE06-D3": -0.86, "ωB97M-V": -0.76}, {"member": "H2S", "note": "0.8 per nm²; S bonded to the surface's Hf at 2.80 Å, hydrogen-bonded; the search also met a lower product of a reaction, at -1.61 eV in r²SCAN+rVV10; in r²SCAN+rVV10 its class is unchecked against measurements; in RPA+rSE its class is unchecked against measurements", "RPA+rSE": -0.89, "RPA": -0.73, "r²SCAN+rVV10": -0.9, "rev-vdW-DF2": -0.8, "RPBE-D3": -0.73, "HSE06-D3": -0.94, "ωB97M-V": -0.85}], "agreement": {"margin": 0.05, "all methods": {"on_each_member's_sign": {"agree": 3, "disagree": 0}, "on_each_pair's_order": {"agree": 0, "disagree": 1, "too_close_to_tell": 2}}, "RPA against RPA+rSE": {"on_each_member's_sign": {"agree": 3, "disagree": 0}, "on_each_pair's_order": {"agree": 2, "disagree": 0, "too_close_to_tell": 1}, "mean_difference": 0.16, "mean_absolute_difference_as_percent_of_the_mean_size": 19.8, "mean_absolute_difference_in_changes_between_members_as_percent_of_their_mean_size": 35.3}, "r²SCAN+rVV10 against RPA+rSE": {"on_each_member's_sign": {"agree": 3, "disagree": 0}, "on_each_pair's_order": {"agree": 2, "disagree": 0, "too_close_to_tell": 1}, "mean_difference": -0.0167, "mean_absolute_difference_as_percent_of_the_mean_size": 5.4, "mean_absolute_difference_in_changes_between_members_as_percent_of_their_mean_size": 70.6}, "rev-vdW-DF2 against RPA+rSE": {"on_each_member's_sign": {"agree": 3, "disagree": 0}, "on_each_pair's_order": {"agree": 3, "disagree": 0}, "mean_difference": 0.143, "mean_absolute_difference_as_percent_of_the_mean_size": 17.8, "mean_absolute_difference_in_changes_between_members_as_percent_of_their_mean_size": 70.6}, "RPBE-D3 against RPA+rSE": {"on_each_member's_sign": {"agree": 3, "disagree": 0}, "on_each_pair's_order": {"agree": 3, "disagree": 0}, "mean_difference": 0.227, "mean_absolute_difference_as_percent_of_the_mean_size": 28.1, "mean_absolute_difference_in_changes_between_members_as_percent_of_their_mean_size": 117.6}, "HSE06-D3 against RPA+rSE": {"on_each_member's_sign": {"agree": 3, "disagree": 0}, "on_each_pair's_order": {"agree": 1, "disagree": 1, "too_close_to_tell": 1}, "mean_difference": -0.107, "mean_absolute_difference_as_percent_of_the_mean_size": 13.2, "mean_absolute_difference_in_changes_between_members_as_percent_of_their_mean_size": 100.0}, "ωB97M-V against RPA+rSE": {"on_each_member's_sign": {"agree": 3, "disagree": 0}, "on_each_pair's_order": {"agree": 2, "disagree": 0, "too_close_to_tell": 1}, "mean_difference": 0.00667, "mean_absolute_difference_as_percent_of_the_mean_size": 6.6, "mean_absolute_difference_in_changes_between_members_as_percent_of_their_mean_size": 70.6}}}]}